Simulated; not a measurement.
{"formula": "CsRbTiS3", "space_group": "C2/m", "property": "band gap", "method": {"name": "HSE06, without phonons or spin–orbit coupling, but for the values that name the coupling", "program": "dft", "known_error": "In our tests on 150 semiconductors to which it gave 1 to 4 eV, HSE06 missed the measured gap by 0.3 eV on average, and was up to about 1 eV too narrow in ionic ones."}, "notes": ["Coordinates of k are in the reciprocal axes of the conventional cell."], "values": {"band_gap_eV": 2.54, "gap_type": "indirect, but nearly direct", "valence_top_at": "zone-boundary point k = (1, 0, 0)", "conduction_bottom_at": "Γ", "least_direct_gap_eV": 2.55, "least_direct_gap_at": "Γ", "band_gap_with_spin_orbit_eV": 2.54}, "structure": {"cell": {"a": 13.697, "b": 7.039, "c": 9.911, "beta": 125.55}, "sites": [["Cs", "4i", 0.1949, 0, 0.8185], ["Rb", "4i", 0.4198, 0, 0.6442], ["Ti", "4i", 0.1191, 0, 0.1834], ["S", "4g", 0, 0.2442, 0], ["S", "4i", 0.1203, 0, 0.4061], ["S", "4i", 0.3013, 0, 0.2423]], "relaxed_in": "r²SCAN+rVV10", "starting_structure": "a guess, made by putting other elements into another crystal's structure, and relaxing or resizing it with learned potentials"}, "ground_state": {"method": "r²SCAN+rVV10", "program": "dft", "energy_above_hull_meV_per_atom": 23, "band_gap_eV": 1.74, "magnetic_order": "none"}, "notes_on_the_results": {"notes": ["Spin–orbit coupling doesn't change the gap in r²SCAN on this structure, and so is taken not to change HSE06's."]}, "run_times": {"this_property": ["HSE06 single point with band energies (12 atoms, 30 k-points, bands at 4 k-points): 25 s on 16 vCPUs (Intel Xeon).", "r²SCAN single point, 2 runs (12 atoms): 9 s (30 k-points) and 22 s (108 k-points) on 4 vCPUs (Intel Xeon).", "r²SCAN single point with band energies (12 atoms, 30 k-points, bands at 62 k-points): 6 s on 16 vCPUs (AMD EPYC).", "r²SCAN single point with band energies (12 atoms, 30 k-points, bands at 21 k-points): 16 s on 4 vCPUs (Intel Xeon).", "r²SCAN+SOC single point with band energies (12 atoms, 30 k-points, with a search for the band edges over many further k-points): 22 s on 16 vCPUs (Intel Xeon).", "Together these used 17 vCPU-minutes.", "Of these, the runs added for a study of the band edges with spin–orbit coupling (methods run: r²SCAN, r²SCAN+SOC) used 11 vCPU-minutes.", "A calculation may also rest on runs that weren't added for it."]}}